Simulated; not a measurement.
{"reaction": "ZrF4 + SiH2Cl2 → ZrClF3 + SiH2ClF", "what": "Exchange of ligands in the gas: F on Zr changes places with Cl on the Si of SiH2Cl2.", "about": "One reaction of two uncharged molecules in the gas. The first is a precursor for atomic layer or chemical vapour deposition, a fragment of one or the product of its earlier exchanges, and the other a co-reactant, etchant, by-product or radical that it may meet. Such reactions run where doses overlap, and are only analogues of those on a surface. The reaction was listed by rule, so the same pair may react faster in another way, and its molecules may never have been made. Each is taken as a monomer, though some, such as BH3 and many of Al's, dimerise. Formulas show which atoms are joined, and no multiple bonds.", "method": {"program": "PySCF 2.15.1, in Gaussian basis sets with density fitting. Elements beyond Kr have scalar-relativistic core potentials, and lighter ones no relativity.", "search": "The learned potential OrbMol-v2 searched each molecule's shapes, conformers and spins. It sought the path from random guesses with the bonds half made, and by drawing the free molecules together, and followed each saddle down on both sides. Isomers of one complex are taken to interconvert freely.", "structures": "The lowest few forms of each molecule and the lowest path's saddles were relaxed in ωB97X-D3(BJ), in def2-TZVP with def2-SVP on C and H. So were that path's intermediates, and the reactants' complex and the deepest one where the potential binds them by over 34 kJ/mol, in one whole spin. That functional also gave the harmonic vibrations (by finite differences), the dipoles, the Mayer bond orders and the Hirshfeld charges, whose free atoms are spherical, spin-restricted Hartree–Fock ones.", "energies": "Single points on those structures in def2-TZVPD, with no counterpoise correction. ωB97M-V is the main method, and each molecule has the spin that is lowest in it. Open shells are unrestricted, and so is a singlet saddle, pair's complex or molecule with a partly filled d shell, where ωB97X-D3(BJ) finds that lower. Those states were tested for stability only in that functional, from which the others start. The d⁰ molecules of Cr, Ru and Os were tested too, unless a doubt says otherwise, but are taken as open shells only where all four functionals prefer that by 8 kJ/mol or more, since exact exchange favours it. Other singlet molecules are restricted and untested. r²SCAN has no exact exchange, and usually puts barriers too low. Spin–orbit coupling is left out, but for the levels of free O, OH and halogen atoms, which are from separate first-order PBE0 runs in our DFT code.", "CCSD(T)": "On restricted Hartree–Fock orbitals with a frozen core, in def2-TZVPP, plus MP2's change on going to def2-QZVPP. It isn't extrapolated to a complete basis. Transition metals' outer s and p shells, and the d shells of Ga to Br and In to I, are correlated in these valence bases with no counterpoise correction, which overbinds their saddles and complexes (by up to 26 kJ/mol, or 39%, in a few tests in MP2).", "thermal_terms": "Ideal gases at 1 bar, of rigid rotors with unscaled harmonic vibrations, each in one conformer. The entropy of modes under about 100 cm⁻¹ is damped by Grimme's formula. All the methods share these terms.", "rates": "Transition-state theory from the free reactants over each saddle, with Eckart's tunnelling. That is in series with their meeting, as hard spheres 5 Å across, and with the products' parting, by detailed balance with such a meeting (or for a single product, with its falling apart at kT/h). They're forward rates, in the limit of high pressure, with any complex in a steady state. An error of 10 kJ/mol changes one eightfold at 300 °C. The shared entropies' error can be tenfold too, and isn't in the spread."}, "known_errors": ["Against measurements on small molecules, ωB97M-V missed three of our five marks. Its reaction enthalpies are off by 7 kJ/mol on average (8%) in 27 cases with no transition metal, which passed, and by 20 (24%) in 14 with one, which missed. Its 16 rates of abstraction are off threefold on average, which passed. Its 12 other rates are off twentyfold, and their changes between like cases by 106%, which missed. The worst are its only two of transition metals: Ti(NMe2)4 with NH3 is ten million times too slow, for no known reason, and Fe(CO)4 with H2, which changes spin, 20,000 times too fast. Its 20 activation energies are off by 7 kJ/mol (42%), which missed. In that order CCSD(T), which lacks that Ti case, is off by 6%, 16%, elevenfold, eightfold and 21%. Four more cases have no calculated rate. Nearly all the rates are of silanes and germanes, and none is of Mo, W, Ru, Rh or Ir, nor of an exchange between centres, a silylation, an addition to an oxo or a transfer of O.", "In 47 random cases with a rate, most of them small, a separate search from other random starts gave one over ten times higher in 1 (2%), by 300,000 times, and over ten times lower in 2.", "DFT refines only the potential's lowest saddle for a stage, unless that fails. "], "molecules": {"ZrF4": {"spin": "singlet", "reacting_bonds": ["Zr–F 1.90 Å, order 0.92"], "charges_e": ["Zr +1.06"], "dipole_D": 0.01, "symmetry_number": 12}, "SiH2Cl2": {"spin": "singlet", "reacting_bonds": ["Si–Cl 2.04 Å, order 1.18"], "charges_e": ["Si +0.35"], "dipole_D": 1.23, "symmetry_number": 2}, "ZrClF3": {"spin": "singlet", "reacting_bonds": ["Zr–Cl 2.34 Å, order 1.04"], "charges_e": ["Zr +0.96"], "dipole_D": 0.17, "symmetry_number": 3}, "SiH2ClF": {"spin": "singlet", "reacting_bonds": ["Si–F 1.59 Å, order 1.11"], "charges_e": ["Si +0.44"], "dipole_D": 1.38, "symmetry_number": 1}}, "reaction_enthalpy_at_298_K_kJ_mol": {"ωB97M-V": -20.6, "PW6B95-D3(BJ)": -22.3, "PBE0-D3(BJ)": -18.6, "r²SCAN-D4": -22.2, "CCSD(T)": -26.0, "range": "7.4 kJ/mol, 34% of their mean size", "signs": "agree"}, "of_which_zero_point_kJ_mol": 1.1, "reaction_entropy_at_298_K_J_mol_K": 16.5, "ωB97M-V_reaction_free_energy_at_1_bar_kJ_mol": {"100 °C": -26.6, "200 °C": -28.1, "300 °C": -29.5, "400 °C": -30.8}, "paths": [{"whole_spin": "singlet", "tries": 216, "path": "The lowest found. A lower one may exist.", "stages": [{"saddle_between": "the reactants' complex and the products' complex, by descents in DFT", "imaginary_mode_cm-1": "166i", "enthalpy_over_the_free_reactants_at_298_K_kJ_mol": {"ωB97M-V": 28.3, "PW6B95-D3(BJ)": 28.1, "PBE0-D3(BJ)": 33.1, "r²SCAN-D4": 28.3, "CCSD(T)": 30.3, "range": "5.0 kJ/mol, 17% of their mean size", "signs": "agree"}, "of_which_zero_point_kJ_mol": 3.9, "entropy_at_298_K_J_mol_K": -157.1, "parting": ["Zr–F 2.17 Å, order 0.33", "Si–Cl 2.41 Å, order 0.57"], "forming": ["Zr–Cl 2.51 Å, order 0.60", "Si–F 1.80 Å, order 0.61"], "charge_on_the_first_reactants_atoms_e": -0.02, "structure_Å": "Zr 0.00 0.00 0.00; F 0.91 0.39 -1.61; F 1.28 0.46 1.31; F -1.90 0.06 -1.06; F -0.23 -1.85 0.29; Cl -1.57 1.67 1.01; Si -3.16 1.31 -0.77; H -4.12 0.30 -1.27; H -2.62 2.30 -1.70; Cl -4.51 2.32 0.45"}], "lowest_complexes_found": [{"what": "the products' complex", "enthalpy_over_the_free_reactants_at_298_K_kJ_mol": {"ωB97M-V": -55.6, "PW6B95-D3(BJ)": -55.0, "PBE0-D3(BJ)": -48.1, "r²SCAN-D4": -55.1, "range": "7.5 kJ/mol, 14% of their mean size", "signs": "agree"}, "entropy_at_298_K_J_mol_K": -136.3, "parting": ["Zr–F 2.42 Å, order 0.15", "Si–Cl 3.26 Å, order 0.06"], "forming": ["Zr–Cl 2.38 Å, order 0.92", "Si–F 1.64 Å, order 0.89"], "charge_on_the_first_reactants_atoms_e": -0.05}]}], "rates": {"°C": [100, 200, 300, 400], "log10_rate_constant_cm3_per_molecule_and_s": {"ωB97M-V": [-18.7, -17.7, -17.1, -16.6], "PW6B95-D3(BJ)": [-18.6, -17.7, -17.1, -16.6], "PBE0-D3(BJ)": [-19.3, -18.3, -17.5, -17.0], "r²SCAN-D4": [-18.7, -17.7, -17.1, -16.6], "CCSD(T)": [-18.9, -18.0, -17.3, -16.8], "range": [0.7, 0.6, 0.4, 0.4]}, "ωB97M-V_log10_chance_per_collision": [-9.1, -8.2, -7.6, -7.2], "ωB97M-V_limited_at_300_°C_by": "a saddle", "ωB97M-V_tunnelling_factor_at_the_highest_saddle": [1.0, 1.0, 1.0, 1.0]}, "run_times": ["search over shapes, conformers and spins, with the learned potential OrbMol-v2, 4 runs (5 atoms): 13 to 23 s each on 4 vCPUs (AMD EPYC, Intel Xeon).", "ωB97X-D3(BJ) relaxations and vibrations, and single points in four functionals, in PySCF, 2 runs (5 atoms): 78 to 95 s each on 8 vCPUs (AMD EPYC).", "ωB97X-D3(BJ) relaxations and vibrations, and single points in four functionals, in PySCF, 2 runs (5 atoms): 51 to 66 s each on 4 vCPUs (AMD EPYC).", "search for a reaction's path, with the learned potential OrbMol-v2, 2 runs (10 atoms): 495 to 780 s each on 16 vCPUs (AMD EPYC).", "ωB97X-D3(BJ) saddle search and vibrations, and single points in four functionals, in PySCF (10 atoms): 1,732 s on 8 vCPUs (AMD EPYC).", "ωB97X-D3(BJ) relaxation of a complex, its vibrations, and single points in four functionals, in PySCF (10 atoms): 803 s on 8 vCPUs (AMD EPYC).", "CCSD(T) in a triple-zeta basis, and MP2 in that and a quadruple-zeta one, in PySCF (10 atoms): 2,597 s on 16 vCPUs (AMD EPYC).", "CCSD(T) in a triple-zeta basis, and MP2 in that and a quadruple-zeta one, in PySCF, 2 runs (5 atoms): 151 to 240 s each on 8 vCPUs (AMD EPYC, Intel Xeon).", "CCSD(T) in a triple-zeta basis, and MP2 in that and a quadruple-zeta one, in PySCF, 2 runs (5 atoms): 50 to 63 s each on 4 vCPUs (AMD EPYC)."]}